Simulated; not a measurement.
{"material": "Fm-3m HfB₁₂(110) on Cmc2₁ Rb₂S₃(100)", "family": "metals on semiconductors and insulators", "design": {"substrate": "Rb2S3", "film": "HfB12", "fit": 1}, "method": "One abrupt interface between two stoichiometric slabs in vacuum, at 0 K, with the film strained to the substrate. Indices are on the axes of each space group's standard setting. Each crystal was relaxed beforehand in r²SCAN+rVV10 in VASP. The learned potential PET-MAD ranked its faces and endings, and with D3 chose the arrangement, and but for magnetic metals and some other magnets set the film's thinning and inner displacements and each slab's far face, which DFT holds as they are. r²SCAN+rVV10 in our DFT code (PAW, 480 eV, dipole correction) relaxed up to 6 Å on each side of the interface, and the same atoms of each slab alone, for up to three pairs of endings. The values are those of the pair with the highest work of separation less the cost of its two cuts, which is the potential's less what the bare slabs gain in DFT. Band edges are those of the unstrained bulk crystals in HSE06, plus any spin–orbit shift from r²SCAN in VASP, lined up by the atoms' potentials in each slab's middle, and followed to the interface along any field there.", "check_against_measurements": {"summary": "The barriers were compared with published measurements on 249 pairs, whatever face was measured and with a pair's two barriers related by its measured gap, and were 0.45 eV off for electrons and 0.53 for holes (root mean square), with the largest misses on wide gaps. Their differences between two substrates under one metal beat predicting none, though for electrons only narrowly without the gaps of over 5 eV, but those between two metals on one substrate didn't: they were 0.44 eV off against 0.38, though 70% of those measured at 0.2 eV or more had the right sign. The works were compared with those of 62 pairs, mostly from liquid drops on ceramics or glass and then raised by 28% (the median by which the solid metals' calculated surface energies exceed their liquids' measured surface tensions), and were 0.76 J/m² too high on average, most of all on nitrides, SiC and diamond, and their differences were worse than predicting none (1.04 against 0.54 J/m²). The dipole is unchecked. Where two metals' barriers were calculated to differ by 0.65 eV or more, the measured difference was typically a third of that, so a ranking of metals is the calculation's, and may not hold in real contacts. The 25 electron barriers that were calculated at 0.6 eV or less, with 1.5 eV or more for holes, were 0.5 eV too low on average. About a fifth of the library was added after this comparison: most of its magnets, ordered alloys and semimetals, every crystal of over 24 atoms, and those with Pr, Nd or a noble gas. Eleven electron barriers with those metals, seven of them Cr's, were then 0.77 eV off, or 0.43 without Cr on BN, which was 2.2 eV too low. Three more were stopped unfinished.", "properties": {"electron barrier": {"bar": "missed, with an error in a change of substrate of 0.63 eV, against a bar of 0.40 and 1.31 for predicting no change", "least_change_taken_as_resolved": "0.65 eV"}, "hole barrier": {"bar": "missed, with an error in a change of substrate of 0.80 eV, against a bar of 0.40 and 1.71 for predicting no change", "least_change_taken_as_resolved": "0.8 eV"}}, "failed": {"a barrier's change between two metals on one substrate": "an error of 0.44 eV, against a bar of 0.40 and 0.38 for predicting no change", "work of separation": "an error in a change of 1.04 J/m², against a bar of 0.45 and 0.54 for predicting no change"}}, "known_limit": "Against measurements of liquid metals on crystals with a gap, this method's works of separation did worse than predicting no change. They are those of ideal, clean faces, and can be many times the measured ones, above all on diamond, SiC and nitrides.", "warnings": ["Nothing tests how far the two crystals would react in time, or whether this interface could be grown. Other faces, endings or oxygen contents can give very different values."], "caution": "Some of these results are doubtful; see the notes after them.", "substrate": {"formula": "Rb2S3", "space_group": "Cmc2_1", "lattice_lengths_A": [7.463, 10.368, 7.638], "face": "(100)", "cells_in_the_ending": 1, "outer_planes_before_relaxing": "S₂, Rb₄S₂ at 1.7 Å", "on_the_relaxed_bare_face": "each element's outermost atom lies at a depth of 0.0 Å for S and 1.3 Å for Rb", "hse06_gap_eV": 2.4, "r2scan_rvv10_gap_without_spin_orbit_coupling_eV": 1.59, "spin_orbit_coupling_included": true, "bare_ionisation_energy_eV": 5.28, "bare_electron_affinity_eV": 2.89}, "film": {"formula": "HfB12", "space_group": "Fm-3m", "lattice_lengths_A": [7.364, 7.364, 7.364], "face": "(110)", "cells_in_the_ending": 1, "outer_planes_before_relaxing": "HfB₂, B₅ at 0.9 Å, B₅ at 1.7 Å, HfB₂ at 2.6 Å", "on_the_relaxed_bare_face": "each element's outermost atom lies at a depth of 0.0 Å for Hf and 0.1 Å for B", "note": "The lattice lengths are the unstrained crystal's, and the bare levels the strained film's.", "bare_work_function_eV": 4.78}, "fit": "2 cells of HfB₁₂(110) on 1 of Rb₂S₃(100), with [001] along [001], in 79.2 Å² and 154 atoms; the film is strained by +3.7% and −0.4% in the plane and −0.8% along its normal", "values": {"electron_barrier_eV": 1.98, "hole_barrier_eV": 0.42, "work_of_separation_J_per_m2": 1.72, "shortest_distance_across_A": 1.84, "interface_dipole_eV": -0.08}, "standard_errors": {}, "definitions": {"electron_barrier_eV": "The substrate's conduction edge less the Fermi level.", "hole_barrier_eV": "The Fermi level less the substrate's valence edge.", "work_of_separation_J_per_m2": "The energy to part the interface into two relaxed slabs, with the film still strained.", "shortest_distance_across_A": "The shortest distance between an atom of the substrate and one of the film.", "interface_dipole_eV": "How far joining raises the film's levels against the substrate's, from where a common vacuum level puts them."}, "search": ["the learned potential PET-MAD, with D3's dispersion, relaxed 30 placings of 3 pairs of endings, and has a work of separation of 1.88 J/m² for this one", "Rb₂S₃ ends, before relaxing and in one cell of its face, in S₂, Rb₄S₂ at 1.7 Å", "HfB₁₂ ends, before relaxing and in one cell of its face, in HfB₂, B₅ at 0.9 Å, B₅ at 1.7 Å, HfB₂ at 2.6 Å"], "other_endings": ["in the same DFT with HfB₁₂ ending in B₅, B₅ at 0.9 Å, HfB₂ at 1.8 Å, B₅ at 2.6 Å, which ranks 0.43 J/m² behind: electron barrier 1.75 eV, hole barrier 0.65 eV, dipole +0.44 eV and work of separation 1.24 J/m², with a bare work function of 5.08 eV for HfB₁₂ and B–S nearest across (its joined cell's furthest atom, of B, moved 1.27 Å; less sure, for a rearranged joined cell and the start of a reaction or of mixing)", "in the same DFT with HfB₁₂ ending in B₅, HfB₂ at 0.9 Å, B₅ at 1.8 Å, B₅ at 2.6 Å, which ranks 0.52 J/m² behind: electron barrier 1.27 eV, hole barrier 1.13 eV, dipole +0.94 eV and work of separation 1.53 J/m², with a bare work function of 5.10 eV for HfB₁₂ and B–S nearest across (its joined cell's furthest atom, of S, moved 2.39 Å; less sure, for a rearranged joined cell, a rearranged bare slab and the start of a reaction or of mixing)"], "bonding": "shortest distance across 1.84 Å (B–S, the film's atom first); contacts within 1.17 times their covalent radii and 0.7 Å of both atoms' shortest: B–S 6.3 per nm² at 1.84–1.96 Å, Hf–S 2.5 per nm² at 2.54–2.60 Å, B–Rb 5.1 per nm² at 3.31–3.46 Å", "structure": {"cell_A": [[7.638, 0.0, 0.0], [0.0, 10.368, 0.0], [0.0, 0.0, 43.2]], "symbols": "S S Rb Rb Rb Rb S S S S S S Rb Rb Rb Rb S S S S S S Rb Rb Rb Rb S S S S S S Rb Rb Rb Rb S S S S S S Rb Rb Rb Rb S S S S B B B B B B B B B B Hf B B B B B B B B B B B B Hf B B B B B B B B B B B B Hf B B B B B B B B B B B B Hf B B B B B B B B B B B B Hf B B B B B B B B B B B B Hf B B B B B B B B B B B B Hf B B B B B B B B B B B B Hf B B", "substrate_atoms": 50, "positions_from_the_learned_potential_A": [[6.47, 3.04, 7.25], [2.65, 7.33, 7.25], [3.85, 9.7, 9.09], [0.04, 0.66, 9.08], [5.61, 6.09, 8.56], [1.79, 4.27, 8.56], [1.47, 7.5, 8.94], [5.3, 2.86, 8.94], [2.61, 6.86, 10.57], [6.44, 3.51, 10.57], [6.4, 8.59, 10.9], [2.59, 1.79, 10.9], [3.8, 4.44, 12.6], [7.62, 5.93, 12.6], [5.51, 1.08, 12.6], [1.69, 9.28, 12.6], [1.4, 2.13, 12.6], [5.22, 8.23, 12.6], [2.57, 1.68, 14.27], [6.39, 8.69, 14.27], [6.39, 3.5, 14.66], [2.57, 6.86, 14.66], [3.8, 9.63, 16.33], [7.62, 0.74, 16.33], [5.51, 6.27, 16.33], [1.69, 4.1, 16.33], [1.4, 7.32, 16.33], [5.22, 3.05, 16.33], [2.57, 6.86, 18.0], [6.39, 3.5, 18.0], [6.39, 8.69, 18.39], [2.57, 1.68, 18.39], [3.9, 4.49, 20.07], [0.01, 5.87, 20.25], [5.54, 1.17, 20.07], [1.74, 9.29, 20.17], [1.45, 2.21, 20.09], [5.14, 8.24, 20.0], [2.72, 1.82, 21.7], [6.2, 8.69, 21.72], [6.29, 3.64, 22.1], [2.06, 7.51, 23.05], [4.02, 9.88, 24.15], [0.03, 0.95, 23.11], [6.54, 6.24, 23.95], [3.89, 3.78, 24.15], [1.06, 8.49, 24.59], [6.72, 2.18, 25.84], [3.77, 6.98, 25.88], [1.23, 4.9, 25.69], [1.29, 0.35, 35.93], [4.26, 1.55, 35.95], [6.67, 8.31, 35.92], [5.97, 1.55, 35.95], [3.55, 8.3, 35.91], [2.8, 0.76, 35.31], [0.31, 9.31, 35.54], [7.42, 0.75, 35.31], [2.27, 9.31, 35.54], [5.11, 8.1, 35.27], [5.11, 10.28, 34.18], [1.29, 1.55, 34.56], [1.29, 8.44, 34.38], [5.11, 7.8, 33.55], [7.63, 9.39, 33.62], [2.64, 0.77, 33.54], [2.6, 9.39, 33.62], [7.59, 0.78, 33.54], [6.44, 8.59, 32.72], [3.84, 1.63, 32.73], [3.79, 8.59, 32.72], [6.39, 1.63, 32.73], [1.29, 10.3, 32.73], [1.29, 7.69, 31.84], [5.11, 9.44, 31.84], [5.11, 0.76, 31.84], [1.32, 10.25, 31.01], [3.86, 1.64, 30.94], [6.42, 8.6, 30.93], [6.4, 1.65, 30.96], [3.82, 8.62, 30.91], [2.62, 0.8, 30.17], [7.63, 9.43, 30.06], [0.01, 0.8, 30.19], [2.65, 9.44, 30.02], [5.12, 7.76, 30.04], [5.21, 0.0, 29.53], [1.31, 1.61, 29.31], [1.32, 8.5, 29.35], [5.15, 7.92, 28.32], [0.31, 9.33, 28.17], [2.69, 0.72, 28.41], [2.32, 9.32, 28.15], [7.62, 0.75, 28.44], [6.63, 8.47, 27.35], [3.76, 1.66, 27.43], [3.72, 8.44, 27.33], [6.38, 1.58, 27.64], [1.32, 0.2, 27.48], [1.36, 7.43, 26.9], [5.19, 9.34, 27.16], [4.93, 0.57, 27.11], [1.29, 5.53, 35.93], [4.26, 6.73, 35.95], [6.67, 3.13, 35.92], [5.97, 6.74, 35.95], [3.55, 3.12, 35.91], [2.8, 5.94, 35.31], [0.31, 4.13, 35.54], [7.42, 5.94, 35.31], [2.27, 4.13, 35.54], [5.11, 2.92, 35.27], [5.11, 5.1, 34.18], [1.29, 6.73, 34.56], [1.29, 3.26, 34.38], [5.11, 2.62, 33.55], [7.63, 4.21, 33.62], [2.64, 5.96, 33.54], [2.6, 4.21, 33.62], [7.59, 5.96, 33.54], [6.44, 3.4, 32.72], [3.84, 6.82, 32.73], [3.79, 3.4, 32.72], [6.39, 6.82, 32.73], [1.29, 5.11, 32.73], [1.29, 2.51, 31.84], [5.11, 4.26, 31.84], [5.11, 5.94, 31.84], [1.27, 5.1, 31.05], [3.83, 6.86, 30.96], [6.41, 3.42, 30.95], [6.37, 6.81, 30.92], [3.81, 3.4, 30.97], [2.57, 5.98, 30.23], [7.63, 4.21, 30.14], [7.61, 5.98, 30.16], [2.58, 4.22, 30.18], [5.11, 2.58, 30.05], [4.84, 5.14, 29.48], [1.28, 6.82, 29.37], [1.3, 3.31, 29.36], [5.12, 2.71, 28.32], [0.08, 4.16, 28.37], [2.57, 5.93, 28.49], [2.55, 4.16, 28.41], [0.02, 5.94, 28.39], [6.52, 3.31, 27.42], [3.84, 6.77, 27.76], [3.68, 3.31, 27.44], [6.52, 6.82, 27.45], [1.31, 5.07, 27.53], [1.29, 2.53, 27.08], [5.06, 4.2, 27.13], [5.22, 5.85, 27.02]], "relaxed_positions_A": [[6.47, 3.04, 7.25], [2.65, 7.33, 7.25], [3.85, 9.7, 9.09], [0.04, 0.66, 9.08], [5.61, 6.09, 8.56], [1.79, 4.27, 8.56], [1.47, 7.5, 8.94], [5.3, 2.86, 8.94], [2.61, 6.86, 10.57], [6.44, 3.51, 10.57], [6.4, 8.59, 10.9], [2.59, 1.79, 10.9], [3.8, 4.44, 12.6], [7.62, 5.93, 12.6], [5.51, 1.08, 12.6], [1.69, 9.28, 12.6], [1.4, 2.13, 12.6], [5.22, 8.23, 12.6], [2.57, 1.68, 14.27], [6.39, 8.69, 14.27], [6.39, 3.5, 14.66], [2.57, 6.86, 14.66], [3.8, 9.63, 16.33], [7.62, 0.74, 16.33], [5.51, 6.27, 16.33], [1.69, 4.1, 16.33], [1.4, 7.32, 16.33], [5.22, 3.05, 16.33], [2.57, 6.86, 18.0], [6.39, 3.5, 18.0], [6.39, 8.69, 18.39], [2.57, 1.68, 18.39], [3.86, 4.49, 20.02], [-0.04, 5.86, 20.19], [5.54, 1.15, 20.04], [1.73, 9.23, 20.21], [1.48, 2.17, 20.11], [5.16, 8.26, 20.02], [2.72, 1.71, 21.72], [6.28, 8.73, 21.71], [6.2, 3.62, 22.08], [2.05, 7.23, 22.98], [4.06, 9.7, 24.05], [0.01, 0.99, 23.25], [6.5, 6.26, 23.83], [3.64, 3.9, 24.02], [1.19, 8.4, 24.49], [6.51, 2.36, 25.9], [3.93, 6.66, 25.72], [1.06, 4.99, 25.73], [1.21, 0.47, 35.96], [4.18, 1.67, 35.98], [6.59, 8.43, 35.95], [5.89, 1.67, 35.98], [3.47, 8.42, 35.94], [2.72, 0.88, 35.34], [0.23, 9.43, 35.57], [7.34, 0.88, 35.34], [2.19, 9.43, 35.57], [5.03, 8.22, 35.3], [5.03, 10.4, 34.21], [1.21, 1.67, 34.59], [1.21, 8.56, 34.41], [5.03, 7.92, 33.58], [7.55, 9.51, 33.65], [2.56, 0.89, 33.57], [2.52, 9.51, 33.65], [7.51, 0.9, 33.57], [6.36, 8.71, 32.75], [3.76, 1.75, 32.76], [3.71, 8.71, 32.75], [6.31, 1.75, 32.76], [1.21, 10.42, 32.76], [1.21, 7.82, 31.87], [5.03, 9.56, 31.87], [5.03, 0.88, 31.87], [1.23, 10.39, 31.06], [3.76, 1.77, 31.0], [6.31, 8.74, 30.94], [6.31, 1.77, 30.99], [3.77, 8.73, 30.94], [2.54, 0.93, 30.22], [7.54, 9.55, 30.11], [-0.09, 0.92, 30.23], [2.55, 9.55, 30.1], [5.05, 7.85, 30.03], [5.11, 0.14, 29.54], [1.21, 1.75, 29.37], [1.21, 8.62, 29.39], [5.08, 7.92, 28.29], [0.21, 9.46, 28.24], [2.53, 0.86, 28.47], [2.22, 9.48, 28.26], [7.54, 0.86, 28.47], [6.53, 8.57, 27.4], [3.61, 1.74, 27.45], [3.6, 8.64, 27.56], [6.27, 1.68, 27.7], [1.22, 0.28, 27.46], [1.18, 7.6, 26.9], [5.08, 9.4, 27.18], [4.72, 0.62, 27.12], [1.21, 5.65, 35.96], [4.18, 6.85, 35.98], [6.59, 3.25, 35.95], [5.89, 6.86, 35.98], [3.47, 3.24, 35.94], [2.72, 6.06, 35.34], [0.23, 4.25, 35.57], [7.34, 6.06, 35.34], [2.19, 4.25, 35.57], [5.03, 3.04, 35.3], [5.03, 5.22, 34.21], [1.21, 6.85, 34.59], [1.21, 3.38, 34.41], [5.03, 2.74, 33.58], [7.55, 4.33, 33.65], [2.56, 6.08, 33.57], [2.52, 4.33, 33.65], [7.51, 6.08, 33.57], [6.36, 3.52, 32.75], [3.76, 6.94, 32.76], [3.71, 3.52, 32.75], [6.31, 6.94, 32.76], [1.21, 5.23, 32.76], [1.21, 2.63, 31.87], [5.03, 4.38, 31.87], [5.03, 6.06, 31.87], [1.23, 5.2, 31.08], [3.78, 6.94, 30.95], [6.32, 3.53, 30.99], [6.31, 6.96, 30.98], [3.75, 3.54, 30.99], [2.54, 6.1, 30.2], [7.54, 4.35, 30.2], [7.56, 6.11, 30.24], [2.53, 4.34, 30.17], [5.02, 2.68, 30.09], [5.16, 5.28, 29.49], [1.22, 6.94, 29.41], [1.2, 3.44, 29.42], [4.95, 2.72, 28.37], [-0.05, 4.27, 28.45], [2.43, 6.05, 28.43], [2.43, 4.28, 28.41], [-0.05, 6.05, 28.47], [6.36, 3.4, 27.56], [3.58, 6.94, 27.56], [3.54, 3.38, 27.44], [6.44, 6.9, 27.54], [1.17, 5.15, 27.56], [1.16, 2.61, 27.11], [4.86, 4.31, 27.2], [5.11, 5.99, 27.0]], "largest_force_eV_per_A": 0.047}, "notes_on_the_results": {"warnings": ["The slab of Rb₂S₃ carries a field, by which its levels are put 0.18 eV higher at the interface than in its middle. The values are less sure for that.", "The joined cell has rearranged, moving an atom of S in Rb₂S₃ by 2.8 Å, and another search could end elsewhere.", "The crystals have begun to react or mix, and the values include that. These atoms have lost at least half of their shortest bonds to their own crystal, and are bonded to the other: 1 S of Rb₂S₃ (from S to Hf) and 3 S of Rb₂S₃ (from S to B)."]}, "run_times": ["structure search with the learned potential PET-MAD and D3 (154 atoms): 885 s on 16 vCPUs (AMD EPYC).", "r²SCAN+rVV10 potentials and edges of a bulk crystal in our DFT code (10 atoms): 9 s on 16 vCPUs (AMD EPYC).", "HSE06 band edges of a bulk crystal in our DFT code (10 atoms): 13 s on 16 vCPUs (AMD EPYC).", "r²SCAN+rVV10 relaxation of a slab in our DFT code, 9 runs (50 to 154 atoms): 48 to 2,011 s each on 16 vCPUs (Intel Xeon).", "r²SCAN+rVV10 single point of a slab in our DFT code, 7 runs (50 to 154 atoms): 64 to 600 s each on 16 vCPUs (Intel Xeon)."]}